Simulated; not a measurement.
{"step": "Al(acac)(CH3)* → Al(acac)* + CH3*", "abbreviations": {"acac": "acetylacetonate, C5H7O2"}, "face": "Pt(111)", "method": "r²SCAN+rVV10 single points in two plane-wave PAW programs, our DFT code and VASP 6.6.1 (at 600 eV, mostly on its GW or hard potentials, with real-space projectors and from a rough start in RPBE), on a saddle and the minima on its two sides, as rev-vdW-DF2 made them from a learned potential's path. They share the slab of 76 atoms, the k-mesh and the smearing. Both values are without spin, so that they can be compared. rev-vdW-DF2 found no moment at the saddle, though r²SCAN may have a lower, magnetic state. The minima needn't be the lowest states of the reactants and products, and a star marks what is adsorbed. This tests the programs, and says nothing of the functional's own error.", "bonded": {"before": "Al to 3 Pt; C to 1 Pt", "top": "Al to 4 Pt; C to 1 Pt", "after": "Al to 3 Pt; C to 1 Pt"}, "top_above_the_minimum_before_it_eV": {"our DFT code": 0.137, "VASP": 0.141, "difference": "0.004 eV, 2.9% of their mean size"}, "top_above_the_minimum_after_it_eV": {"our DFT code": 0.368, "VASP": 0.371, "difference": "0.003 eV, 0.8% of their mean size"}, "run_times": ["r²SCAN+rVV10 single point on a slab in our DFT code, with a search for lower electronic states, 3 runs (95 atoms): 198 to 949 s each on 16 vCPUs (AMD EPYC, Intel Xeon)."]}